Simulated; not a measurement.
{"property": "how strain changes a point defect's energies", "host": "3C-SiC", "formula": "SiC", "defect": "Al on a site of Si paired with N on a site of C", "symbol": "Al_Si–N_C", "method": "Plane-wave PAW DFT, in a supercell of 256 sites with one k-point away from Γ, Gaussian smearing of 0.01 eV and no symmetry, at 0 K and without vibrations, dispersion or spin–orbit coupling. Each charge starts from its own lowest site, structure and spin, which a search of many sites, rebonded shapes and random moves had found in r²SCAN and HSE06, without strain and with an older build. HSE06 relaxed the atoms to 0.005 eV/Å without strain, and to 0.01 at each strain of the series. DD-r²SCAN and r²SCAN each moved the atoms again, without strain. Each method has its own lattice and elastic constants, and its cutoff's middle is 510 eV in HSE06, 570 eV in DD-r²SCAN and 570 eV in r²SCAN. DD-r²SCAN is a dielectric-dependent global hybrid on r²SCAN, whose 15.3% of exact exchange is the inverse of r²SCAN's optical permittivity. G₀W₀ gives only the slope of the host's gap, on r²SCAN's orbitals and lattice and among 6×6×6 k-points. Each relaxed cell was searched for lower electronic states. A strained one starts from the unstrained structure and magnetic order, so another form may come lower under strain. Dipoles come from the stress less the perfect supercell's, averaged over the defect's own symmetry.", "known_error": "Against measurements, and as a share of their mean size, HSE06 missed the volumes of 12 dopants in Si, Ge, GaAs and diamond by 20% on average, the pressure shifts of 16 levels in Si, Ge, GaAs and InP by 19%, and the traceless dipoles of 6 defects in Si and diamond by 26%, with every clear sign right. Most of those levels' shifts are largely the band's own. No other host was checked, and so no oxide or nitride.", "definitions": "Strain and stress are positive in tension. The conventional cell's a lies along x and its b in the plane of x and y, and tensors are listed as xx, yy, zz, yz, xz and xy. The elastic dipole is minus the formation energy's slope in the strain, with the atoms' chemical potentials fixed. The relaxation volume is that energy's slope in the pressure, where 1 Å³ is 6.24 meV/GPa. It's the crystal's change of volume at a fixed number of sites. An atom's listed neighbours are only its nearest, and may leave out bonds that are over about a tenth longer. Under biaxial strain the crystal is a film on the named plane with a free face, and under uniaxial stress a bar along the named direction with free sides, both by linear elasticity. Slopes are for the printed orientation under each equivalent plane or direction. The series takes at each sign the one that lowers the energy most, as if the defect could turn.", "notes": [], "host_crystal": {"space_group": "F-43m", "a_b_c_Å": {"HSE06": [4.349, 4.349, 4.349], "DD-r²SCAN": [4.344, 4.344, 4.344], "r²SCAN": [4.357, 4.357, 4.357]}, "volume_per_atom_Å3": {"HSE06": 10.28, "DD-r²SCAN": 10.25, "r²SCAN": 10.34}, "bulk_modulus_GPa": {"HSE06": 232, "DD-r²SCAN": 235, "r²SCAN": 226}, "elastic_constants_in_HSE06_GPa": {"C11": 416, "C12": 140, "C44": 259}, "band_gap_eV": {"HSE06": 2.22, "DD-r²SCAN": 2.6, "r²SCAN": 1.72}, "gap_under_pressure_meV_per_GPa": {"HSE06": -2.6, "DD-r²SCAN": -1.9, "r²SCAN": -2.8, "G₀W₀": -0.7}}, "states": [{"charge": 0, "net_spin_μB": 0, "structure_in_HSE06": {"point_group_within_0.04_Å": "3m", "in_words": "One N has 3 Si at 1.86 Å and 1 Al at 2.00 Å, and lies on a site of C, which in the perfect crystal has 4 neighbours at a mean 1.88 Å. One Al has 3 C at 1.96 Å and 1 N at 2.00 Å, and lies on a site of Si, which in the perfect crystal has 4 neighbours at a mean 1.88 Å.", "nearest_atoms_Å": ["N -0.58 -0.58 0.58", "Al 0.58 0.58 -0.58", "Si -1.61 -1.61 -0.56", "Si -1.61 0.56 1.61", "Si 0.56 -1.61 1.61", "C 1.70 1.70 0.57", "C -0.57 1.70 -1.70", "C 1.70 -0.57 -1.70"]}, "Bader_charges_and_volumes_in_HSE06": "N -2.41 e and 14.9 Å³; Al +2.39 e and 4.1 Å³; the perfect host's C -2.86 e and 16.3 Å³; the perfect host's Si +2.86 e and 4.3 Å³", "elastic_dipole_eV": {"HSE06": [0.7, 0.7, 0.7, -0.2, -0.2, 0.2], "DD-r²SCAN": [0.7, 0.7, 0.7, -0.1, -0.1, 0.1], "r²SCAN": [0.7, 0.7, 0.7, -0.1, -0.1, 0.1]}, "relaxation_volume_Å3": {"HSE06": 0.5, "DD-r²SCAN": 0.5, "r²SCAN": 0.5}, "slopes_of_the_formation_energy": {"meV_per_%_of_biaxial_strain": {"(0 0 1), (0 1 0), (1 0 0)": {"HSE06": -10, "DD-r²SCAN": -9, "r²SCAN": -9}}, "meV_per_%_of_strain_under_uniaxial_stress": {"[1 1 0], [1 0 -1], [0 1 -1]": {"HSE06": -7, "DD-r²SCAN": -6, "r²SCAN": -6}, "[1 -1 0], [0 1 1], [1 0 1]": {"HSE06": -4, "DD-r²SCAN": -3, "r²SCAN": -4}}}}], "agreement_of_the_methods": "Each of the defect's volumes and slopes has 3 methods. Of the 1 that aren't close to zero, they agree on every sign, and their range is a median 8% of the largest size.", "series_in_HSE06": {"hydrostatic_pressure": {"volume_change_%": [-1.5, 0.0, 1.5], "pressure_GPa": [3.59, 0.0, -3.37], "band_gap_eV": [2.214, 2.224, 2.232], "charge_0": {"change_in_formation_energy_meV": [11, 0, -11], "mean_distance_from_N_to_its_3_nearest_Si_Å": [1.848, 1.858, 1.867], "mean_distance_from_Al_to_its_3_nearest_C_Å": [1.946, 1.956, 1.966]}}, "biaxial_strain_on_(0 0 1)_unless_another_is_named": {"strain_%": [-2.0, -1.0, 0.0, 1.0, 2.0], "stress_GPa": [-9.89, -4.78, 0.0, 4.47, 8.65], "volume_change_per_unit_strain": 1.33, "band_gap_eV": [2.02, 2.123, 2.224, 2.052, 1.89], "charge_0": {"change_in_formation_energy_meV": [7, 7, 0, -13, -31], "mean_distance_from_N_to_its_3_nearest_Si_Å": [1.842, 1.85, 1.858, 1.866, 1.874], "mean_distance_from_Al_to_its_3_nearest_C_Å": [1.939, 1.947, 1.956, 1.965, 1.974]}}, "uniaxial_stress_along_[1 1 0]_unless_another_is_named": {"strain_%": [-1.0, 0.0, 1.0], "stress_GPa": [-5.02, 0.0, 4.76], "volume_change_per_unit_strain": 0.7, "band_gap_eV": [2.122, 2.224, 2.128], "charge_0": {"direction": ["[1 -1 0]", null, "[1 1 0]"], "change_in_formation_energy_meV": [2, 0, -8], "mean_distance_from_N_to_its_3_nearest_Si_Å": [1.852, 1.858, 1.86], "mean_distance_from_Al_to_its_3_nearest_C_Å": [1.95, 1.956, 1.96]}}}, "run_times": ["HSE06 relaxation and search for lower states of the perfect supercell, in the DFT code (256 atoms): 37 s on one H200.", "HSE06 relaxation and search for lower states, in the DFT code (256 atoms): 34 s on one H100.", "HSE06 relaxations and searches for lower states under strain of the perfect supercell, in the DFT code, 3 runs (256 atoms): 50 to 97 s each on one H200.", "HSE06 relaxations and searches for lower states under strain of the perfect supercell, in the DFT code (256 atoms): 57 s on one H100.", "HSE06 relaxations and searches for lower states under strain, in the DFT code (256 atoms): 208 s on one H100.", "DD-r²SCAN relaxation and search for lower states of the perfect supercell, in the DFT code (256 atoms): 44 s on one H200.", "DD-r²SCAN relaxation and search for lower states, in the DFT code (256 atoms): 52 s on one H100.", "r²SCAN relaxation and search for lower states of the perfect supercell, in the DFT code (256 atoms): 160 s on 8 vCPUs (AMD EPYC).", "r²SCAN relaxation and search for lower states, in the DFT code (256 atoms): 218 s on 8 vCPUs (AMD EPYC 9755)."]}